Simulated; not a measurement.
{"property": "local vibrational modes of a defect", "host": "monoclinic HfO₂", "formula": "HfO2", "defect": "N on a site of O paired with Sr on a site of Hf", "symbol": "N_O–Sr_Hf", "charge": "-1", "space_group_of_the_host": "P2_1/c", "series": ["Local modes of N on a site of O paired with another defect, in monoclinic HfO₂", "Local modes of N_O–Sr_Hf in monoclinic HfO₂, by charge", "Local modes of N_O–Sr_Hf(-1) across hosts"], "method": "Every value is calculated by DFT, and not measured, in the plane-wave PAW program VASP 6.6.1, and is in the meta-GGA r²SCAN unless it's under another method's name. The cell has 96 sites, on the lattice of r²SCAN in our DFT code, with one mean-value k-point, a cutoff of 500 eV and the PAW files Hf_sv_GW, N_GW_new, O_GW_new and Sr_sv_GW. Its charge has a uniform background, and its forces no correction for that. Each run began with a rough one in PBEsol, from neutral atoms, whose mismatch in charge can set off a BRMIX warning there. The form and spin that it starts from were the lowest at this charge in HSE06, in a search of many sites, shapes and spins in our DFT code, on an earlier build, in which this charge is stable for some Fermi levels. That leaves out states whose carrier spreads into the host's bands. Such a search misses a lower form in about 4% of cases. r²SCAN relaxed that start, and moved the light atom (N#1) by ±0.02 Å along three axes. The other force constants began as the perfect supercell's in r²SCAN, with guessed springs for new bonds. Those that a local mode needs were then calculated, by further moves along it, until at least 95% of it lay along calculated moves. That analysis is by our own code. To compare methods, the screened hybrid HSE06 and the GGAs PBEsol and RPBE were each set to relax the defect in that cell, and to move it there along the highest of those modes, up to three (only the highest of a degenerate set), allowing for a small change in their shape. All keep that one lattice. Each method's own would change its values. There is no dispersion term, spin–orbit coupling, temperature or zero-point expansion of the lattice.", "lab_check": "For modes of heavier atoms, r²SCAN passed a check against 45 measured lines in semiconductors, with none in an oxide. It found no mode for one. Its harmonic values of the rest were 2.0% off on average and 9% at worst, and its changes between defects in one host were 8% off, with the right sign in 269 of the 270 that were over 3%. HSE06 was about 2% off, and PBEsol and RPBE 3 to 4% too low. Over both H and heavier atoms, 45 isotope shifts were 4.6% off. Most of the measured lines were read in abstracts, reviews and tables, and no mode in a gap of the host's bands was among them.", "known_error": "In 95 defects in oxides, nitrides and other crystals with wide gaps, a cell of about twice this size changed local modes by 0.5% on average and 2.6% at most, but for one that relaxed otherwise. A 2×2×2 k-mesh changed those of about 120 defects by 0.2% on average and 3% at most. Harder PAW files at 950 eV changed 115 defects' modes by 0.5% on average and 7% at most. Moving every atom changed three defects' by at most 0.2%. A mode near a band's edge can count as local in one cell and not in another, and one can be missed if it's weakly localised, above all in a gap, or if it lies mostly on a displaced neighbour. Under 1,000 cm⁻¹ HSE06's values, which come from its forces, are now and then rough. ", "definitions": "A local mode here lies outside the perfect crystal's phonon bands (over 1% above their top, or in a gap and 2.5% clear of them), and has at least 30% of its kinetic energy on the light atoms and their neighbours. The defect's other atoms may have modes of their own, which are given apart, and only where they were calculated and lie over 2% above the bands. The point group is that of the atoms within about 3 Å of the defect, to 0.05 Å. Modes that it makes degenerate are given as one, at their mean, since the cell's shape and its k-points can split them, and can lower the point group too. Wavenumbers are harmonic unless they're called anharmonic, and are for each element's commonest isotope. Whether a mode shows in infrared absorption or Raman scattering isn't calculated. A light atom's force constants and own wavenumbers are with every other atom held, along its three principal axes, and aren't lines of a spectrum. Its quartiles are those of the wavenumbers among which its kinetic energy along that axis is shared once all atoms move. Inside the host's bands these are rough, since they rest mostly on the perfect crystal's force constants, and are no sharp lines. A small v is a vacancy.", "structure_in_r²SCAN": {"shape": "One N lies between the sites, with 1 O at 1.54 Å, 3 Hf at 2.05 to 2.59 Å and 1 Sr at 2.62 Å. One Sr lies 0.40 Å from a 7-fold site of Hf, with 6 O at 2.27 to 2.64 Å and 1 N at 2.62 Å. A 3-fold site of O is empty, 1.01 Å from the N and 1.68 Å from the Sr. Those two atoms are 2.62 Å apart.", "point_group": "C1", "atoms_Å": {"N#1": "0.000 0.000 0.000", "O#2": "-1.288 -0.332 -0.780", "Hf#3": "-0.198 -1.704 1.127", "Hf#4": "0.272 0.760 -1.936", "Hf#5": "-2.284 1.130 0.477", "Sr#6": "2.413 0.862 0.551", "O#7": "1.947 1.727 -1.651"}, "largest_force_left_eV/Å": 0.009}, "electrons_in_r²SCAN": {"net_spin_μB": 0, "least_gap_within_one_spin_at_the_k_point_eV": 3.98, "energies_of_other_net_spins_above_it_unrelaxed_eV": {"2 μB": 3.33}}, "top_of_the_host's_phonon_bands_in_r²SCAN": "820 cm⁻¹, from the force constants of a perfect cell of 144 sites. Those lack the long-range field of the longest longitudinal optical waves, which may lie higher, or in a gap. Without that field a gap among the optical bands can also close, and a mode in it then isn't listed.", "local_modes": [{"r²SCAN_wavenumber_cm⁻¹": 853, "degeneracy": 1, "lies": "4% above the host's phonon bands, but so near them that the longest longitudinal optical waves, which the cell lacks, may reach it", "shares_of_its_kinetic_energy": {"N#1": 0.66, "O#2": 0.12, "O#7": 0.06}, "moves_for_a_longest_of_1": {"N#1": "0.21 -0.50 0.84", "O#2": "-0.33 -0.13 -0.18", "O#7": "0.23 0.18 0.00"}, "changes_of_bonds_with_those_moves": {"N#1–O#2": 0.89, "N#1–Hf#3": -0.88, "N#1–Hf#4": 0.95, "N#1–Hf#5": 0.25, "N#1–Sr#6": -0.22}, "isotopes_in_r²SCAN": [{"change": "¹⁵N in place of ¹⁴N at N#1", "wavenumber_cm⁻¹": 835, "shift_cm⁻¹": -17.5}], "by_method_cm⁻¹": {"r²SCAN": 853, "HSE06": 893, "PBEsol": 847, "RPBE": 820}, "methods'_range_as_%_of_their_mean": 8.6}], "light_atoms_in_r²SCAN": [{"atom": "N#1", "neighbours_Å": {"O#2": 1.542, "Hf#3": 2.053, "Hf#4": 2.098, "Hf#5": 2.592, "Sr#6": 2.62}, "principal_axes": [{"axis": "0.00 -0.61 0.79", "force_constant_eV/Å²": 32.0, "own_wavenumber_cm⁻¹": 789, "quartiles_cm⁻¹": [740, 850, 850]}, {"axis": "0.87 0.40 0.30", "force_constant_eV/Å²": 16.4, "own_wavenumber_cm⁻¹": 564, "quartiles_cm⁻¹": [210, 480, 770]}, {"axis": "-0.50 0.69 0.53", "force_constant_eV/Å²": 5.34, "own_wavenumber_cm⁻¹": 322, "quartiles_cm⁻¹": [180, 290, 370]}]}], "bonds_by_method_Å": {"N#1–O#2": {"r²SCAN": 1.542, "HSE06": 1.51, "PBEsol": 1.523, "RPBE": 1.555}}, "host_crystal": {"primitive_cell_Å": ["5.1136 0.0000 -0.0068", "0.0000 5.1816 0.0000", "-0.8647 0.0000 5.2237"], "supercell_matrices": {"96 sites": [[0, 0, -2], [2, 0, 1], [-1, -2, 0]]}}, "run_times": ["r²SCAN relaxation, force constants and local modes, in VASP, in the small cell (96 atoms): 2,445 s on 16 vCPUs (AMD EPYC).", "HSE06 relaxation and displacements, in VASP, in the small cell (96 atoms): 4,068 s on 32 vCPUs (AMD EPYC).", "PBEsol relaxation and displacements, in VASP, in the small cell (96 atoms): 791 s on 16 vCPUs (AMD EPYC).", "RPBE relaxation and displacements, in VASP, in the small cell (96 atoms): 1,560 s on 16 vCPUs (AMD EPYC).", "r²SCAN single point at another spin, in VASP, in the small cell (96 atoms): 241 s on 32 vCPUs (AMD EPYC)."]}